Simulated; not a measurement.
{"series": "O replaced by 2 Cl (1/3 for each (1×1) cell), on bare (-111) faces of the class: oxide", "what_changes": "the material, and with it the slab's cell and thickness", "about": "These values are gathered from the members' own records, and the series may have further members that aren't given here. A pair of members is compared in the methods that have both. The methods disagree on it if two put it in opposite orders, each by more than any stated margin, and it's otherwise too close to tell if one is within that margin. Signs are counted likewise. A percentage is null where the mean size is within the margin. Agreement between methods doesn't show that they're right.", "quantities": [{"quantity": "the mean energy of O(surface) + 2 HCl(g) → 2 Cl(surface) + H₂O(g), in eV", "methods_and_checks": ["r²SCAN+rVV10, on the lowest structures that a search on learned potentials and DFT's relaxations found. A mean or a change counts from the starting surface. RPBE, rev-vdW-DF2 and HSE06 are single points on the r²SCAN+rVV10 structures and lattice, and of those only rev-vdW-DF2 has dispersion. The cell keeps the untreated lattice, so a modified layer can be strained. Energies have no zero-point, thermal or spin–orbit terms, and none is a barrier. These values haven't been checked against measurements."], "members": [{"member": "bare monoclinic HfO₂(-111), at 0.8 per nm²", "note": "The added atoms lie on the surface, and break none of its back bonds.", "r²SCAN+rVV10": -2.42, "RPBE": -1.34, "rev-vdW-DF2": -2.08, "HSE06": -2.03}, {"member": "bare monoclinic ZrO₂(-111), at 0.8 per nm²", "note": "The added atoms lie on the surface, and break none of its back bonds.", "r²SCAN+rVV10": -2.45, "RPBE": -1.37, "rev-vdW-DF2": -2.13, "HSE06": -2.06}], "agreement": {"margin": 0.03, "all methods": {"on_each_member's_sign": {"agree": 2, "disagree": 0}, "on_each_pair's_order": {"agree": 0, "disagree": 0, "too_close_to_tell": 1}}, "RPBE against r²SCAN+rVV10": {"on_each_member's_sign": {"agree": 2, "disagree": 0}, "on_each_pair's_order": {"agree": 0, "disagree": 0, "too_close_to_tell": 1}, "mean_difference": 1.08, "mean_absolute_difference_as_percent_of_the_mean_size": 44.4, "mean_absolute_difference_in_changes_between_members_as_percent_of_their_mean_size": 0.0}, "rev-vdW-DF2 against r²SCAN+rVV10": {"on_each_member's_sign": {"agree": 2, "disagree": 0}, "on_each_pair's_order": {"agree": 0, "disagree": 0, "too_close_to_tell": 1}, "mean_difference": 0.33, "mean_absolute_difference_as_percent_of_the_mean_size": 13.6, "mean_absolute_difference_in_changes_between_members_as_percent_of_their_mean_size": 66.7}, "HSE06 against r²SCAN+rVV10": {"on_each_member's_sign": {"agree": 2, "disagree": 0}, "on_each_pair's_order": {"agree": 0, "disagree": 0, "too_close_to_tell": 1}, "mean_difference": 0.39, "mean_absolute_difference_as_percent_of_the_mean_size": 16.0, "mean_absolute_difference_in_changes_between_members_as_percent_of_their_mean_size": 0.0}}}, {"quantity": "the rise of the vacuum level over the slab's inside, in eV", "methods_and_checks": ["r²SCAN+rVV10, on the lowest structures that a search on learned potentials and DFT's relaxations found. A mean or a change counts from the starting surface. RPBE, rev-vdW-DF2 and HSE06 are single points on the r²SCAN+rVV10 structures and lattice, and of those only rev-vdW-DF2 has dispersion. The cell keeps the untreated lattice, so a modified layer can be strained. Energies have no zero-point, thermal or spin–orbit terms, and none is a barrier. These values haven't been checked against measurements."], "members": [{"member": "bare monoclinic HfO₂(-111), at 0.8 per nm²", "r²SCAN+rVV10": 0.33, "RPBE": 0.35, "rev-vdW-DF2": 0.31, "HSE06": 0.34}, {"member": "bare monoclinic ZrO₂(-111), at 0.8 per nm²", "r²SCAN+rVV10": 0.38, "RPBE": 0.4, "rev-vdW-DF2": 0.36, "HSE06": 0.39}], "agreement": {"margin": 0.03, "all methods": {"on_each_member's_sign": {"agree": 2, "disagree": 0}, "on_each_pair's_order": {"agree": 1, "disagree": 0}}, "RPBE against r²SCAN+rVV10": {"on_each_member's_sign": {"agree": 2, "disagree": 0}, "on_each_pair's_order": {"agree": 1, "disagree": 0}, "mean_difference": 0.02, "mean_absolute_difference_as_percent_of_the_mean_size": 5.6, "mean_absolute_difference_in_changes_between_members_as_percent_of_their_mean_size": 0.0}, "rev-vdW-DF2 against r²SCAN+rVV10": {"on_each_member's_sign": {"agree": 2, "disagree": 0}, "on_each_pair's_order": {"agree": 1, "disagree": 0}, "mean_difference": -0.02, "mean_absolute_difference_as_percent_of_the_mean_size": 5.6, "mean_absolute_difference_in_changes_between_members_as_percent_of_their_mean_size": 0.0}, "HSE06 against r²SCAN+rVV10": {"on_each_member's_sign": {"agree": 2, "disagree": 0}, "on_each_pair's_order": {"agree": 1, "disagree": 0}, "mean_difference": 0.01, "mean_absolute_difference_as_percent_of_the_mean_size": 2.8, "mean_absolute_difference_in_changes_between_members_as_percent_of_their_mean_size": 0.0}}}]}